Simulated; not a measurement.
{"reaction": "Nb(N(CH3)2)5 + HCl → Nb(N(CH3)2)4Cl + HN(CH3)2", "what": "Protolysis in the gas: the Cl of HCl takes the place of N(CH3)2 on Nb, and that leaves with its H.", "about": "One reaction of two uncharged molecules in the gas. The first is a precursor for atomic layer or chemical vapour deposition, a fragment of one or the product of its earlier exchanges, and the other a co-reactant, etchant, by-product or radical that it may meet. Such reactions run where doses overlap, and are only analogues of those on a surface. The reaction was listed by rule, so the same pair may react faster in another way, and its molecules may never have been made. Each is taken as a monomer, though some, such as BH3 and many of Al's, dimerise. Formulas show which atoms are joined, and no multiple bonds.", "method": {"program": "PySCF 2.15.1, in Gaussian basis sets with density fitting. Elements beyond Kr have scalar-relativistic core potentials, and lighter ones no relativity.", "search": "The learned potential OrbMol-v2 searched each molecule's shapes, conformers and spins. It sought the path from random guesses with the bonds half made, and by drawing the free molecules together, and followed each saddle down on both sides. Isomers of one complex are taken to interconvert freely.", "structures": "The lowest few forms of each molecule and the lowest path's saddles were relaxed in ωB97X-D3(BJ), in def2-TZVP with def2-SVP on C and H. So were that path's intermediates, and the reactants' complex and the deepest one where the potential binds them by over 34 kJ/mol, in one whole spin. That functional also gave the harmonic vibrations (by finite differences), the dipoles, the Mayer bond orders and the Hirshfeld charges, whose free atoms are spherical, spin-restricted Hartree–Fock ones.", "energies": "Single points on those structures in def2-TZVPD, with no counterpoise correction. ωB97M-V is the main method, and each molecule has the spin that is lowest in it. Open shells are unrestricted, and so is a singlet saddle, pair's complex or molecule with a partly filled d shell, where ωB97X-D3(BJ) finds that lower. Those states were tested for stability only in that functional, from which the others start. The d⁰ molecules of Cr, Ru and Os were tested too, unless a doubt says otherwise, but are taken as open shells only where all four functionals prefer that by 8 kJ/mol or more, since exact exchange favours it. Other singlet molecules are restricted and untested. r²SCAN has no exact exchange, and usually puts barriers too low. Spin–orbit coupling is left out, but for the levels of free O, OH and halogen atoms, which are from separate first-order PBE0 runs in our DFT code.", "thermal_terms": "Ideal gases at 1 bar, of rigid rotors with unscaled harmonic vibrations, each in one conformer. The entropy of modes under about 100 cm⁻¹ is damped by Grimme's formula. All the methods share these terms.", "rates": "Transition-state theory from the free reactants over each saddle, with Eckart's tunnelling. That is in series with their meeting, as hard spheres 5 Å across, and with the products' parting, by detailed balance with such a meeting (or for a single product, with its falling apart at kT/h). They're forward rates, in the limit of high pressure, with any complex in a steady state. An error of 10 kJ/mol changes one eightfold at 300 °C. The shared entropies' error can be tenfold too, and isn't in the spread."}, "known_errors": ["Against measurements on small molecules, ωB97M-V missed three of our five marks. Its reaction enthalpies are off by 7 kJ/mol on average (8%) in 27 cases with no transition metal, which passed, and by 20 (24%) in 14 with one, which missed. Its 16 rates of abstraction are off threefold on average, which passed. Its 12 other rates are off twentyfold, and their changes between like cases by 106%, which missed. The worst are its only two of transition metals: Ti(NMe2)4 with NH3 is ten million times too slow, for no known reason, and Fe(CO)4 with H2, which changes spin, 20,000 times too fast. Its 20 activation energies are off by 7 kJ/mol (42%), which missed. In that order CCSD(T), which lacks that Ti case, is off by 6%, 16%, elevenfold, eightfold and 21%. Four more cases have no calculated rate. Nearly all the rates are of silanes and germanes, and none is of Mo, W, Ru, Rh or Ir, nor of an exchange between centres, a silylation, an addition to an oxo or a transfer of O.", "In 47 random cases with a rate, most of them small, a separate search from other random starts gave one over ten times higher in 1 (2%), by 300,000 times, and over ten times lower in 2.", "DFT refines only the potential's lowest saddle for a stage, unless that fails. "], "molecules": {"Nb(N(CH3)2)5": {"spin": "singlet", "reacting_bonds": ["Nb–N 2.03 Å, order 0.93"], "charges_e": ["Nb +0.85"], "dipole_D": 0.55, "symmetry_number": 2}, "HCl": {"spin": "singlet", "reacting_bonds": ["H–Cl 1.28 Å, order 0.99"], "dipole_D": 1.26, "symmetry_number": 1}, "Nb(N(CH3)2)4Cl": {"spin": "singlet", "reacting_bonds": ["Nb–Cl 2.47 Å, order 1.02"], "charges_e": ["Nb +0.82"], "dipole_D": 4.09, "symmetry_number": 1}, "HN(CH3)2": {"spin": "singlet", "reacting_bonds": ["H–N 1.01 Å, order 0.98"], "dipole_D": 1.07, "symmetry_number": 1}}, "reaction_enthalpy_at_298_K_kJ_mol": {"ωB97M-V": -98.3, "PW6B95-D3(BJ)": -97.8, "PBE0-D3(BJ)": -105.3, "r²SCAN-D4": -100.9, "range": "7.5 kJ/mol, 7% of their mean size", "signs": "agree"}, "of_which_zero_point_kJ_mol": 11.1, "reaction_entropy_at_298_K_J_mol_K": 65.2, "ωB97M-V_reaction_free_energy_at_1_bar_kJ_mol": {"100 °C": -122.0, "200 °C": -127.2, "300 °C": -132.1, "400 °C": -136.7}, "paths": [{"whole_spin": "singlet", "tries": 100, "path": "The lowest found. A lower one may exist.", "stages": [{"no_barrier": "On the potential the free reactants can fall together into the products' complex with no barrier. ωB97X-D3(BJ) single points at 18 places on that approach, from +7 to -173 kJ/mol over those molecules in their lowest spins, show none over 4 kJ/mol, though one between two of them wouldn't show, and that functional and basis tend to bind more than ωB97M-V does."}], "lowest_complexes_found": [{"what": "the products' complex", "enthalpy_over_the_free_reactants_at_298_K_kJ_mol": {"ωB97M-V": -147.0, "PW6B95-D3(BJ)": -149.6, "PBE0-D3(BJ)": -139.7, "r²SCAN-D4": -142.1, "range": "9.9 kJ/mol, 7% of their mean size", "signs": "agree"}, "entropy_at_298_K_J_mol_K": -160.7, "parting": ["Nb–N 2.48 Å, order 0.30", "H–Cl 2.45 Å, order 0.04"], "forming": ["Nb–Cl 2.52 Å, order 0.93", "H–N 1.02 Å, order 0.92"], "charge_on_the_first_reactants_atoms_e": 0.21}]}], "rates": {"no_saddle": "The methods enter only by the reaction's free energy, so their agreement says nothing of the rate's error.", "°C": [100, 200, 300, 400], "log10_rate_constant_cm3_per_molecule_and_s": {"hard spheres": [-9.4, -9.4, -9.3, -9.3]}, "ωB97M-V_log10_chance_per_collision": [0.0, 0.0, 0.0, 0.0], "ωB97M-V_limited_at_300_°C_by": "the reactants' meeting, so this is only a ceiling, and the need to line up can make the real rate far lower"}, "run_times": ["search over shapes, conformers and spins, with the learned potential OrbMol-v2, 2 runs (38 to 46 atoms): 148 to 304 s each on 16 vCPUs (AMD EPYC, Intel Xeon).", "ωB97X-D3(BJ) relaxations and vibrations, and single points in four functionals, in PySCF, 2 runs (38 to 46 atoms): 5,252 to 6,628 s each on 32 vCPUs (AMD EPYC).", "search over shapes, conformers and spins, with the learned potential OrbMol-v2, 2 runs (2 to 10 atoms): 10 to 25 s each on 4 vCPUs (AMD EPYC).", "ωB97X-D3(BJ) relaxations and vibrations, and single points in four functionals, in PySCF, 2 runs (2 to 10 atoms): 8 to 95 s each on 4 vCPUs (AMD EPYC).", "search for a reaction's path, with the learned potential OrbMol-v2 (48 atoms): 3,296 s on 16 vCPUs (Intel Xeon).", "ωB97X-D3(BJ) single points along a path, in PySCF (48 atoms): 1,592 s on 32 vCPUs (AMD EPYC).", "ωB97X-D3(BJ) relaxation of a complex, its vibrations, and single points in four functionals, in PySCF (48 atoms): 15,334 s on 32 vCPUs (Intel Xeon)."]}